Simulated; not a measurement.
{"formula": "Cs3YSb2", "space_group": "Ibam", "property": "effective masses", "method": {"name": "r²SCAN+rVV10 without spin–orbit coupling or phonons, as the bare bands' conductivity masses, averaged over each edge's carriers at 300 K", "program": "The DFT code and BoltzTraP2 26.3.1", "known_error": "In our tests against HSE06 with spin–orbit coupling, r²SCAN's mean masses were 8% off for the electrons of 12 semiconductors and 13% off for the holes of nine, which were mostly too light."}, "notes": ["A carrier's mass is the harmonic mean over directions.", "The distance to the next band is the least at one k-point, among the states within 0.1 eV of the edge.", "Spin–orbit coupling on its heavy atoms can change the masses markedly.", "The remaining notes are on the crystal's structure and ground state.", "Without spin–orbit coupling, a narrow gap in r²SCAN+rVV10 of a compound of Sb, Te, Hg or Tl can be too wide as well as too narrow."], "structure": {"cell": {"a": 8.988, "b": 16.967, "c": 7.76}, "sites": [["Cs", "4a", 0, 0, 0.25], ["Cs", "8j", 0.2299, 0.3186, 0], ["Y", "4b", 0.5, 0, 0.25], ["Sb", "8j", 0.1851, 0.5971, 0]], "relaxed_in": "r²SCAN+rVV10", "starting_structure": "a guess, made by putting other elements into another crystal's structure, and relaxing or resizing it with learned potentials"}, "values": {"electron_mass_mₑ": 0.56, "electron_masses_by_direction_mₑ": {"along a": 0.44, "along b": 0.61, "along c": 0.69}, "electron_density_of_states_mass_mₑ": 0.52, "effective_density_of_conduction_states_at_300_K_per_cm3": 9.4e+18, "conduction_bottom_at": "Γ", "distance_to_the_next_conduction_band_eV": 0.26, "hole_mass_mₑ": 0.74, "hole_masses_by_direction_mₑ": {"along c": 0.45, "along a": 0.59, "along b": 6.7}, "hole_density_of_states_mass_mₑ": 1.1, "effective_density_of_valence_states_at_300_K_per_cm3": 2.9e+19, "valence_top_at": "Γ", "distance_to_the_next_valence_band_eV": 0.22}, "ground_state": {"method": "r²SCAN+rVV10", "program": "dft", "energy_above_hull_meV_per_atom": 20, "magnetic_order": "none"}, "run_times": {"this_property": ["r²SCAN+rVV10 single point with band energies, 6 runs (12 atoms, 16 k-points): from 6 s (bands at 23 k-points) to 29 s (bands at 320 k-points) on 16 vCPUs (AMD EPYC), summing to 1.8 min.", "BoltzTraP2, band interpolation and Boltzmann transport (12 atoms, 5 bands, 272 irreducible k-points): 6 s on 4 vCPUs (Intel Xeon).", "Together these used 29 vCPU-minutes."]}}